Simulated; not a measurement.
{"reaction": "WH2Cp2 + CH3C(O)OH → WH(CH3C(O)O)Cp2 + H2", "what": "Protolysis in the gas: the CH3C(O)O of CH3C(O)OH takes the place of H on W, and that leaves with its H.", "abbreviations": {"Cp": "cyclopentadienyl, C5H5", "CH3C(O)O": "acetate"}, "about": "One reaction of two uncharged molecules in the gas. The first is a precursor for atomic layer or chemical vapour deposition, a fragment of one or the product of its earlier exchanges, and the other a co-reactant, etchant, by-product or radical that it may meet. Such reactions run where doses overlap, and are only analogues of those on a surface. The reaction was listed by rule, so the same pair may react faster in another way, and its molecules may never have been made. Each is taken as a monomer, though some, such as BH3 and many of Al's, dimerise. Formulas show which atoms are joined, and no multiple bonds.", "method": {"program": "PySCF 2.15.1, in Gaussian basis sets with density fitting. Elements beyond Kr have scalar-relativistic core potentials, and lighter ones no relativity.", "search": "The learned potential OrbMol-v2 searched each molecule's shapes, conformers and spins. It sought the path from random guesses with the bonds half made, and by drawing the free molecules together, and followed each saddle down on both sides. Isomers of one complex are taken to interconvert freely.", "structures": "The lowest few forms of each molecule and the lowest path's saddles were relaxed in ωB97X-D3(BJ), in def2-TZVP with def2-SVP on C and H. So were that path's intermediates, and the reactants' complex and the deepest one where the potential binds them by over 34 kJ/mol, in one whole spin. That functional also gave the harmonic vibrations (by finite differences), the dipoles, the Mayer bond orders and the Hirshfeld charges, whose free atoms are spherical, spin-restricted Hartree–Fock ones.", "energies": "Single points on those structures in def2-TZVPD, with no counterpoise correction. ωB97M-V is the main method, and each molecule has the spin that is lowest in it. Open shells are unrestricted, and so is a singlet saddle, pair's complex or molecule with a partly filled d shell, where ωB97X-D3(BJ) finds that lower. Those states were tested for stability only in that functional, from which the others start. The d⁰ molecules of Cr, Ru and Os were tested too, unless a doubt says otherwise, but are taken as open shells only where all four functionals prefer that by 8 kJ/mol or more, since exact exchange favours it. Other singlet molecules are restricted and untested. r²SCAN has no exact exchange, and usually puts barriers too low. Spin–orbit coupling is left out, but for the levels of free O, OH and halogen atoms, which are from separate first-order PBE0 runs in our DFT code.", "thermal_terms": "Ideal gases at 1 bar, of rigid rotors with unscaled harmonic vibrations, each in one conformer. The entropy of modes under about 100 cm⁻¹ is damped by Grimme's formula. All the methods share these terms.", "rates": "Transition-state theory from the free reactants over each saddle, with Eckart's tunnelling. That is in series with their meeting, as hard spheres 5 Å across, and with the products' parting, by detailed balance with such a meeting (or for a single product, with its falling apart at kT/h). They're forward rates, in the limit of high pressure, with any complex in a steady state. An error of 10 kJ/mol changes one eightfold at 300 °C. The shared entropies' error can be tenfold too, and isn't in the spread."}, "known_errors": ["Against measurements on small molecules, ωB97M-V missed three of our five marks. Its reaction enthalpies are off by 7 kJ/mol on average (8%) in 27 cases with no transition metal, which passed, and by 20 (24%) in 14 with one, which missed. Its 16 rates of abstraction are off threefold on average, which passed. Its 12 other rates are off twentyfold, and their changes between like cases by 106%, which missed. The worst are its only two of transition metals: Ti(NMe2)4 with NH3 is ten million times too slow, for no known reason, and Fe(CO)4 with H2, which changes spin, 20,000 times too fast. Its 20 activation energies are off by 7 kJ/mol (42%), which missed. In that order CCSD(T), which lacks that Ti case, is off by 6%, 16%, elevenfold, eightfold and 21%. Four more cases have no calculated rate. Nearly all the rates are of silanes and germanes, and none is of Mo, W, Ru, Rh or Ir, nor of an exchange between centres, a silylation, an addition to an oxo or a transfer of O.", "In 47 random cases with a rate, most of them small, a separate search from other random starts gave one over ten times higher in 1 (2%), by 300,000 times, and over ten times lower in 2.", "DFT refines only the potential's lowest saddle for a stage, unless that fails. "], "molecules": {"WH2Cp2": {"spin": "singlet", "reacting_bonds": ["W–H 1.70 Å, order 0.90"], "charges_e": ["W +0.17"], "dipole_D": 1.55, "symmetry_number": 2}, "CH3C(O)OH": {"spin": "singlet", "reacting_bonds": ["H–O 0.97 Å, order 0.95"], "dipole_D": 1.77, "symmetry_number": 1}, "WH(CH3C(O)O)Cp2": {"spin": "singlet", "reacting_bonds": ["W–O 2.10 Å, order 0.64; summed over that group's 2 donor atoms, 0.73"], "charges_e": ["W +0.33"], "dipole_D": 3.09, "symmetry_number": 1}, "H2": {"spin": "singlet", "reacting_bonds": ["H–H 0.76 Å, order 1.00"], "dipole_D": 0.0, "symmetry_number": 2}}, "reaction_enthalpy_at_298_K_kJ_mol": {"ωB97M-V": -17.0, "PW6B95-D3(BJ)": -18.4, "PBE0-D3(BJ)": -6.0, "r²SCAN-D4": -23.4, "range": "17.4 kJ/mol, 107% of their mean size", "signs": "agree"}, "of_which_zero_point_kJ_mol": -19.7, "reaction_entropy_at_298_K_J_mol_K": -54.1, "ωB97M-V_reaction_free_energy_at_1_bar_kJ_mol": {"100 °C": 3.8, "200 °C": 9.7, "300 °C": 15.4, "400 °C": 21.0}, "paths": [{"whole_spin": "singlet", "tries": 232, "path": "The lowest found. A lower one may exist.", "stages": [{"imaginary_mode_cm-1": "531i", "enthalpy_over_the_free_reactants_at_298_K_kJ_mol": {"ωB97M-V": 155.4, "PW6B95-D3(BJ)": 149.9, "PBE0-D3(BJ)": 159.4, "r²SCAN-D4": 146.3, "range": "13.1 kJ/mol, 9% of their mean size", "signs": "agree"}, "of_which_zero_point_kJ_mol": -10.8, "entropy_at_298_K_J_mol_K": -161.6, "parting": ["W–H 2.30 Å, order 0.20", "H–O 1.82 Å, order 0.00"], "forming": ["W–O 2.77 Å, order 0.23; summed over that group's 2 donor atoms, 0.27", "H–H 0.78 Å, order 0.80"], "other_bonds_between_the_two": ["W–H 2.41 Å, order 0.16"], "charge_on_the_first_reactants_atoms_e": 0.53, "structure_Å": "W 0.00 0.00 0.00; C -0.44 -1.11 -1.95; H -1.10 -1.98 -2.01; C -0.81 0.24 -2.20; H -1.83 0.59 -2.36; C 0.31 1.07 -2.04; H 0.30 2.16 -2.06; C 1.42 0.22 -1.70; H 2.45 0.55 -1.59; C 0.97 -1.14 -1.63; H 1.57 -2.03 -1.50; C 0.81 1.70 1.37; H 0.75 2.72 1.01; C 1.82 0.73 1.05; H 2.76 0.94 0.56; C 1.44 -0.55 1.59; H 2.03 -1.46 1.62; C 0.17 -0.34 2.25; H -0.40 -1.10 2.79; C -0.18 1.03 2.12; H -1.13 1.47 2.41; H -0.54 -1.55 0.36; H -2.21 -0.51 0.41; C -2.91 4.14 -0.31; H -2.63 5.16 -0.61; H -3.69 3.74 -0.99; H -3.34 4.15 0.70; C -1.69 3.21 -0.34; O -0.57 3.68 -0.60; O -1.94 1.98 -0.07; H -2.38 0.25 0.29"}], "lowest_complexes_found": [{"what": "the reactants' complex", "enthalpy_over_the_free_reactants_at_298_K_kJ_mol": {"ωB97M-V": -39.1, "PW6B95-D3(BJ)": -36.5, "PBE0-D3(BJ)": -39.8, "r²SCAN-D4": -38.1, "range": "3.3 kJ/mol, 9% of their mean size", "signs": "agree"}, "entropy_at_298_K_J_mol_K": -155.6, "parting": ["W–H 1.71 Å, order 0.88", "H–O 0.99 Å, order 0.89"], "forming": ["W–O 3.70 Å, order 0.00", "H–H 1.79 Å, order 0.00"], "charge_on_the_first_reactants_atoms_e": 0.06}]}], "rates": {"°C": [100, 200, 300, 400], "log10_rate_constant_cm3_per_molecule_and_s": {"ωB97M-V": [-36.6, -31.9, -28.8, -26.6], "PW6B95-D3(BJ)": [-35.9, -31.3, -28.3, -26.2], "PBE0-D3(BJ)": [-37.2, -32.4, -29.2, -26.9], "r²SCAN-D4": [-35.3, -30.9, -28.0, -25.9], "range": [1.9, 1.5, 1.2, 1.0]}, "ωB97M-V_log10_chance_per_collision": [-27.1, -22.5, -19.4, -17.2], "ωB97M-V_limited_at_300_°C_by": "a saddle", "ωB97M-V_tunnelling_factor_at_the_highest_saddle": [1.2, 1.1, 1.1, 1.1]}, "run_times": ["search over shapes, conformers and spins, with the learned potential OrbMol-v2, 3 runs (2 to 23 atoms): 12 to 240 s each on 4 vCPUs (AMD EPYC, Intel Xeon).", "ωB97X-D3(BJ) relaxations and vibrations, and single points in four functionals, in PySCF (23 atoms): 2,770 s on 8 vCPUs (Intel Xeon).", "ωB97X-D3(BJ) relaxations and vibrations, and single points in four functionals, in PySCF, 2 runs (2 to 8 atoms): 8 to 142 s each on 4 vCPUs (AMD EPYC).", "search over shapes, conformers and spins, with the learned potential OrbMol-v2 (29 atoms): 343 s on 16 vCPUs (AMD EPYC).", "ωB97X-D3(BJ) relaxations and vibrations, and single points in four functionals, in PySCF (29 atoms): 6,493 s on 16 vCPUs (Intel Xeon).", "search for a reaction's path, with the learned potential OrbMol-v2, 2 runs (31 atoms): 2,397 to 2,398 s each on 16 vCPUs (AMD EPYC, Intel Xeon).", "ωB97X-D3(BJ) saddle search and vibrations, and single points in four functionals, in PySCF (31 atoms): 7,424 s on 16 vCPUs (Intel Xeon).", "ωB97X-D3(BJ) relaxation of a complex, its vibrations, and single points in four functionals, in PySCF (31 atoms): 5,684 s on 16 vCPUs (Intel Xeon)."]}